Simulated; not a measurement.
{"material": "Pm-3m BaSnO₃(110) on R-3 ZnTiO₃(10-14)", "family": "junctions of semiconductors and insulators", "design": {"substrate": "ZnTiO3", "film": "BaSnO3", "fit": 1}, "method": "One abrupt interface between two stoichiometric slabs in vacuum, at 0 K, with the film strained to the substrate. Indices are on the axes of each space group's standard setting. Each crystal was relaxed beforehand in r²SCAN+rVV10 in VASP. The learned potential PET-MAD ranked its faces and endings, and with D3 chose the arrangement, and but for magnetic metals and some other magnets set the film's thinning and inner displacements and each slab's far face, which DFT holds as they are. r²SCAN+rVV10 in our DFT code (PAW, 480 eV, dipole correction) relaxed up to 6 Å on each side of the interface, and the same atoms of each slab alone, for up to three pairs of endings. The values are those of the pair with the highest work of separation less the cost of its two cuts, which is the potential's less what the bare slabs gain in DFT. Band edges are those of the unstrained bulk crystals in HSE06, plus any spin–orbit shift from r²SCAN in VASP, lined up by the atoms' potentials in each slab's middle, and followed to the interface along any field there.", "check_against_measurements": {"summary": "The valence offsets were compared with published measurements on 103 pairs, whatever face was measured, and the conduction offsets on 40, many of them derived from measured gaps. They were 0.91 and 0.93 eV off (root mean square). Half of the valence offsets were within 0.38 eV, but 19 missed by over 1 eV, and the worst by 3.9 eV. Sorted afterwards, those with a face that is said to be made neutral by a partly filled plane, or with a warning of a field, did no better than predicting no change, and those with a gap of over 6 eV were about 1.2 eV off. The work and the dipole are unchecked. About a fifth of the library was added after this comparison: most of its magnets, ordered alloys and semimetals, every crystal of over 24 atoms, and those with Pr, Nd or a noble gas.", "properties": {"valence offset": {"bar": "missed, with a mean error in a change of 0.92 eV, against a bar of 0.35 and 1.76 for predicting no change", "least_change_taken_as_resolved": "0.95 eV"}, "conduction offset": {"bar": "missed, with a mean error in a change of 0.70 eV, against a bar of 0.35 and 1.42 for predicting no change", "least_change_taken_as_resolved": "0.95 eV"}}}, "known_limit": "Our DFT code often warns that a k-mesh, which is shifted off Γ, lacks the crystal's symmetry. For 107 bulk crystals with that warning, the HSE06 gaps were within 0.1 eV of VASP's. Its effect on the slabs is untested.", "warnings": ["Nothing tests how far the two crystals would react in time, or whether this interface could be grown. Other faces, endings or oxygen contents can give very different values."], "caution": "Some of these results are doubtful; see the notes after them.", "substrate": {"formula": "ZnTiO3", "space_group": "R-3", "lattice_lengths_A": [5.069, 5.069, 13.822], "face": "(10-14)", "cells_in_the_ending": 1, "outer_planes_before_relaxing": "O, O₂ at 0.7 Å, ZnTi at 1.1 Å, ZnTi at 1.5 Å (the cut goes through a plane of O₂, and leaves it partly filled, with O)", "on_the_relaxed_bare_face": "each element's outermost atom lies at a depth of 0.0 Å for O, 1.0 Å for Ti and 1.1 Å for Zn", "hse06_gap_eV": 4.76, "r2scan_rvv10_gap_without_spin_orbit_coupling_eV": 3.45, "spin_orbit_coupling_included": true, "bare_ionisation_energy_eV": 8.35, "bare_electron_affinity_eV": 3.59}, "film": {"formula": "BaSnO3", "space_group": "Pm-3m", "lattice_lengths_A": [4.123, 4.123, 4.123], "face": "(110)", "cells_in_the_ending": 1, "outer_planes_before_relaxing": "O, BaSnO at 1.5 Å, O₂ at 2.9 Å (the cut goes through a plane of O₂, and leaves it partly filled, with O)", "on_the_relaxed_bare_face": "each element's outermost atom lies at a depth of 0.0 Å for O, 1.0 Å for Ba and 1.2 Å for Sn", "note": "The lattice lengths are the unstrained crystal's, and the bare levels the strained film's.", "hse06_gap_eV": 2.58, "r2scan_rvv10_gap_without_spin_orbit_coupling_eV": 1.63, "spin_orbit_coupling_included": true, "bare_ionisation_energy_eV": 7.54, "bare_electron_affinity_eV": 4.96}, "fit": "3 cells of BaSnO₃(110) on 2 of ZnTiO₃(10-14), with [1-11] along [20-2-1], in 75.5 Å² and 245 atoms; the film is strained by +4.3% and +0.4% in the plane and −1.2% along its normal", "values": {"valence_offset_eV": 0.3, "conduction_offset_eV": -1.88, "work_of_separation_J_per_m2": 1.93, "shortest_distance_across_A": 1.81, "interface_dipole_eV": -0.51, "alignment": "straddling (type I), with the lower conduction edge in BaSnO₃ and the higher valence edge in BaSnO₃"}, "standard_errors": {}, "definitions": {"valence_offset_eV": "The film's valence edge less the substrate's.", "conduction_offset_eV": "The film's conduction edge less the substrate's.", "work_of_separation_J_per_m2": "The energy to part the interface into two relaxed slabs, with the film still strained.", "shortest_distance_across_A": "The shortest distance between an atom of the substrate and one of the film.", "interface_dipole_eV": "How far joining raises the film's levels against the substrate's, from where a common vacuum level puts them."}, "search": ["the learned potential PET-MAD, with D3's dispersion, relaxed 32 placings, and has a work of separation of 1.92 J/m² for this one", "ZnTiO₃ ends, before relaxing and in one cell of its face, in O, O₂ at 0.7 Å, ZnTi at 1.1 Å, ZnTi at 1.5 Å (the cut goes through a plane of O₂, and leaves it partly filled, with O)", "BaSnO₃ ends, before relaxing and in one cell of its face, in O, BaSnO at 1.5 Å, O₂ at 2.9 Å (the cut goes through a plane of O₂, and leaves it partly filled, with O)"], "other_endings": [], "bonding": "shortest distance across 1.81 Å (O–Ti, the film's atom first); contacts within 1.17 times their covalent radii and 0.7 Å of both atoms' shortest: O–Ti 1.3 per nm² at 1.81 Å, O–Zn 5.3 per nm² at 1.98–2.13 Å, Sn–O 4.0 per nm² at 2.07–2.14 Å, Ba–O 4.0 per nm² at 2.69–2.96 Å", "structure": {"cell_A": [[0.0, 7.449, 0.0], [-10.139, 0.0, 0.0], [0.0, 0.0, 53.76]], "symbols": "O O O Ti Zn Zn Ti O O O O O O Ti Zn Zn Ti O O O O O O Ti Zn Zn Ti O O O O O O Ti Zn Zn Ti O O O O O O Ti Zn Zn Ti O O O O O O Ti Zn Zn Ti O O O O O O Ti Zn Zn Ti O O O O O O Ti Zn Zn Ti O O O O O O Ti Zn Zn Ti O O O O O O Ti Zn Zn Ti O O O O O O Ti Zn Zn Ti O O O O O O Ti Zn Zn Ti O O O O O O Ti Zn Zn Ti O O O O O O Ti Zn Zn Ti O O O O Ba Sn O O O Ba Sn O O O Ba Sn O O O Ba Sn O O O Ba Sn O O O Ba Sn O O O Ba Sn O O O Ba Sn O O O Ba Sn O O O Ba Sn O O O Ba Sn O O O Ba Sn O O O Ba Sn O O O Ba Sn O O O Ba Sn O O O Ba Sn O O O Ba Sn O O O Ba Sn O O O Ba Sn O O O Ba Sn O O O Ba Sn O O", "substrate_atoms": 140, "positions_from_the_learned_potential_A": [[-1.58, 0.07, 7.41], [-0.71, 4.83, 8.09], [-4.32, 1.16, 8.09], [-5.32, 6.61, 8.36], [-5.19, 2.86, 8.56], [-2.48, 4.57, 8.95], [-2.69, 0.66, 8.7], [-3.49, 6.26, 8.91], [-1.97, 2.45, 9.1], [-1.08, 7.14, 9.9], [-4.1, 3.59, 10.06], [-3.29, 0.89, 10.77], [-1.72, 4.52, 10.88], [-2.57, 2.58, 11.07], [-2.56, 6.35, 11.19], [-5.11, 0.45, 11.45], [-5.09, 4.13, 11.57], [-0.88, 2.24, 11.79], [-4.37, 5.84, 11.86], [-3.54, 3.18, 12.58], [-1.55, 7.0, 12.78], [-0.7, 4.36, 13.49], [-4.22, 0.5, 13.53], [-5.07, 6.08, 13.8], [-5.07, 2.29, 13.88], [-2.53, 3.91, 14.19], [-2.53, 0.12, 14.27], [-3.39, 5.7, 14.55], [-1.83, 1.84, 14.58], [-0.98, 6.65, 15.3], [-4.09, 3.0, 15.49], [-3.23, 0.36, 16.21], [-1.68, 3.95, 16.24], [-2.53, 2.08, 16.52], [-2.53, 5.74, 16.59], [-5.07, 7.36, 16.91], [-5.07, 3.57, 16.98], [-0.85, 1.7, 17.26], [-4.37, 5.29, 17.29], [-3.52, 2.65, 18.01], [-1.55, 6.45, 18.21], [-0.7, 3.81, 18.92], [-4.22, 7.4, 18.96], [-5.07, 5.53, 19.24], [-5.07, 1.74, 19.31], [-2.53, 3.36, 19.62], [-2.53, 7.02, 19.7], [-3.39, 5.15, 19.98], [-1.83, 1.29, 20.01], [-0.97, 6.11, 20.72], [-4.06, 2.46, 20.9], [-3.22, 7.26, 21.64], [-1.67, 3.39, 21.68], [-2.53, 1.52, 21.94], [-2.5, 5.18, 22.0], [-5.04, 6.79, 22.37], [-5.06, 3.05, 22.4], [-0.87, 1.14, 22.69], [-4.31, 4.74, 22.69], [-3.49, 2.06, 23.45], [-1.43, 5.94, 23.57], [-0.7, 3.16, 24.41], [-4.11, 6.83, 24.53], [-5.04, 4.95, 24.71], [-4.85, 1.2, 24.83], [-2.55, 2.8, 25.06], [-2.38, 6.3, 25.05], [-3.25, 4.61, 25.31], [-1.83, 0.31, 26.05], [-0.91, 5.28, 26.15], [-6.65, 0.07, 7.41], [-5.78, 4.83, 8.09], [-9.39, 1.16, 8.09], [-0.25, 6.61, 8.36], [-0.13, 2.86, 8.56], [-7.55, 4.57, 8.95], [-7.76, 0.66, 8.7], [-8.56, 6.26, 8.91], [-7.04, 2.45, 9.1], [-6.15, 7.14, 9.9], [-9.17, 3.59, 10.06], [-8.35, 0.89, 10.77], [-6.78, 4.52, 10.88], [-7.64, 2.58, 11.07], [-7.63, 6.35, 11.19], [-0.04, 0.45, 11.45], [-0.02, 4.13, 11.57], [-5.95, 2.24, 11.79], [-9.44, 5.84, 11.86], [-8.61, 3.18, 12.58], [-6.62, 7.0, 12.78], [-5.77, 4.36, 13.49], [-9.29, 0.5, 13.53], [-10.14, 6.08, 13.8], [-10.14, 2.29, 13.88], [-7.6, 3.91, 14.19], [-7.6, 0.12, 14.27], [-8.46, 5.7, 14.55], [-6.9, 1.84, 14.58], [-6.05, 6.65, 15.3], [-9.16, 3.0, 15.49], [-8.3, 0.36, 16.21], [-6.75, 3.95, 16.24], [-7.6, 2.08, 16.52], [-7.6, 5.74, 16.59], [-10.14, 7.36, 16.91], [-10.14, 3.57, 16.98], [-5.92, 1.7, 17.26], [-9.44, 5.29, 17.29], [-8.59, 2.65, 18.01], [-6.62, 6.45, 18.21], [-5.77, 3.81, 18.92], [-9.29, 7.4, 18.96], [-10.14, 5.53, 19.24], [-10.14, 1.74, 19.31], [-7.6, 3.36, 19.62], [-7.6, 7.02, 19.7], [-8.46, 5.15, 19.98], [-6.9, 1.29, 20.01], [-6.04, 6.1, 20.72], [-9.16, 2.44, 20.9], [-8.28, 7.24, 21.68], [-6.74, 3.43, 21.66], [-7.56, 1.53, 21.93], [-7.57, 5.21, 22.1], [-10.12, 6.84, 22.34], [-10.11, 2.99, 22.4], [-5.88, 1.15, 22.55], [-9.43, 4.72, 22.72], [-8.58, 2.12, 23.37], [-6.5, 5.95, 23.72], [-5.73, 3.27, 24.27], [-9.34, 7.02, 24.58], [-10.01, 4.92, 24.69], [-0.02, 1.34, 25.0], [-7.63, 2.84, 24.96], [-7.58, 6.81, 25.07], [-8.34, 4.68, 25.24], [-6.75, 0.99, 25.14], [-5.68, 4.89, 26.37], [-0.53, 4.52, 46.35], [-9.69, 6.79, 45.35], [-9.8, 3.29, 45.11], [-1.16, 1.78, 45.15], [-8.82, 1.86, 43.97], [-0.4, 4.38, 43.57], [-1.3, 1.98, 42.28], [-8.08, 0.76, 42.33], [-9.78, 6.99, 42.34], [-0.47, 4.49, 40.88], [-8.92, 2.01, 40.88], [-9.77, 6.98, 39.44], [-9.77, 3.25, 39.44], [-1.32, 2.01, 39.44], [-8.92, 2.01, 38.0], [-0.47, 4.49, 38.0], [-1.32, 2.01, 36.56], [-8.08, 0.77, 36.56], [-9.77, 6.98, 36.56], [-0.47, 4.49, 35.12], [-8.92, 2.01, 35.12], [-9.77, 6.98, 33.68], [-9.77, 3.25, 33.68], [-1.32, 2.01, 33.68], [-8.92, 2.01, 32.24], [-0.47, 4.49, 32.24], [-1.34, 2.01, 30.82], [-8.08, 0.76, 30.83], [-9.78, 6.96, 30.8], [-0.48, 4.56, 29.26], [-8.97, 1.86, 29.34], [-9.88, 6.99, 27.94], [-9.7, 3.21, 28.0], [-1.39, 2.24, 27.98], [-9.01, 2.14, 26.42], [-7.29, 7.0, 46.35], [-6.31, 1.82, 45.35], [-6.42, 5.77, 45.11], [-7.92, 4.27, 45.15], [-5.44, 4.35, 43.97], [-7.16, 6.86, 43.57], [-8.05, 4.47, 42.28], [-4.7, 3.24, 42.33], [-6.4, 2.02, 42.34], [-7.23, 6.98, 40.88], [-5.54, 4.49, 40.88], [-6.39, 2.01, 39.44], [-6.39, 5.73, 39.44], [-8.08, 4.49, 39.44], [-5.54, 4.49, 38.0], [-7.23, 6.98, 38.0], [-8.08, 4.49, 36.56], [-4.7, 3.25, 36.56], [-6.39, 2.01, 36.56], [-7.23, 6.98, 35.12], [-5.54, 4.49, 35.12], [-6.39, 2.01, 33.68], [-6.39, 5.73, 33.68], [-8.08, 4.49, 33.68], [-5.54, 4.49, 32.24], [-7.23, 6.98, 32.24], [-8.07, 4.5, 30.87], [-4.71, 3.24, 30.81], [-6.41, 2.03, 30.77], [-7.15, 6.95, 29.49], [-5.45, 4.47, 29.32], [-6.43, 1.86, 27.88], [-6.42, 5.71, 28.05], [-8.01, 4.32, 28.17], [-7.58, 6.83, 26.87], [-3.91, 2.03, 46.35], [-2.93, 4.3, 45.35], [-3.04, 0.81, 45.11], [-4.54, 6.75, 45.15], [-2.06, 6.83, 43.97], [-3.78, 1.89, 43.57], [-4.67, 6.95, 42.28], [-1.32, 5.72, 42.33], [-3.02, 4.51, 42.34], [-3.85, 2.01, 40.88], [-2.16, 6.98, 40.88], [-3.01, 4.49, 39.44], [-3.01, 0.77, 39.44], [-4.7, 6.98, 39.44], [-2.16, 6.98, 38.0], [-3.85, 2.01, 38.0], [-4.7, 6.98, 36.56], [-1.32, 5.73, 36.56], [-3.01, 4.49, 36.56], [-3.85, 2.01, 35.12], [-2.16, 6.98, 35.12], [-3.01, 4.49, 33.68], [-3.01, 0.77, 33.68], [-4.7, 6.98, 33.68], [-2.16, 6.98, 32.24], [-3.85, 2.01, 32.24], [-4.67, 7.01, 30.8], [-1.32, 5.74, 30.8], [-2.99, 4.51, 30.79], [-3.88, 2.05, 29.33], [-2.14, 7.0, 29.22], [-3.07, 4.45, 28.0], [-3.02, 0.88, 27.83], [-4.67, 7.04, 27.92], [-3.88, 2.05, 26.38]], "relaxed_positions_A": [[-1.58, 0.07, 7.41], [-0.71, 4.83, 8.09], [-4.32, 1.16, 8.09], [-5.32, 6.61, 8.36], [-5.19, 2.86, 8.56], [-2.48, 4.57, 8.95], [-2.69, 0.66, 8.7], [-3.49, 6.26, 8.91], [-1.97, 2.45, 9.1], [-1.08, 7.14, 9.9], [-4.1, 3.59, 10.06], [-3.29, 0.89, 10.77], [-1.72, 4.52, 10.88], [-2.57, 2.58, 11.07], [-2.56, 6.35, 11.19], [-5.11, 0.45, 11.45], [-5.09, 4.13, 11.57], [-0.88, 2.24, 11.79], [-4.37, 5.84, 11.86], [-3.54, 3.18, 12.58], [-1.55, 7.0, 12.78], [-0.7, 4.36, 13.49], [-4.22, 0.5, 13.53], [-5.07, 6.08, 13.8], [-5.07, 2.29, 13.88], [-2.53, 3.91, 14.19], [-2.53, 0.12, 14.27], [-3.39, 5.7, 14.55], [-1.83, 1.84, 14.58], [-0.98, 6.65, 15.3], [-4.09, 3.0, 15.49], [-3.23, 0.36, 16.21], [-1.68, 3.95, 16.24], [-2.53, 2.08, 16.52], [-2.53, 5.74, 16.59], [-5.07, 7.36, 16.91], [-5.07, 3.57, 16.98], [-0.85, 1.7, 17.26], [-4.37, 5.29, 17.29], [-3.52, 2.65, 18.01], [-1.55, 6.45, 18.21], [-0.7, 3.81, 18.92], [-4.22, 7.4, 18.96], [-5.07, 5.53, 19.24], [-5.07, 1.74, 19.31], [-2.53, 3.36, 19.62], [-2.53, 7.02, 19.7], [-3.39, 5.15, 19.98], [-1.83, 1.29, 20.01], [-0.98, 6.1, 20.73], [-4.07, 2.45, 20.9], [-3.22, 7.26, 21.65], [-1.68, 3.39, 21.68], [-2.5, 1.52, 21.96], [-2.51, 5.19, 22.02], [-5.08, 6.85, 22.31], [-5.06, 3.03, 22.37], [-0.87, 1.12, 22.73], [-4.32, 4.73, 22.71], [-3.49, 2.1, 23.44], [-1.45, 5.9, 23.7], [-0.74, 3.18, 24.38], [-4.23, 6.94, 24.35], [-5.2, 5.0, 24.59], [-4.92, 1.31, 24.84], [-2.56, 2.89, 25.06], [-2.67, 6.34, 24.99], [-3.37, 4.69, 25.36], [-2.19, -0.25, 26.49], [-0.56, 4.79, 26.52], [-6.65, 0.07, 7.41], [-5.78, 4.83, 8.09], [-9.39, 1.16, 8.09], [-0.25, 6.61, 8.36], [-0.13, 2.86, 8.56], [-7.55, 4.57, 8.95], [-7.76, 0.66, 8.7], [-8.56, 6.26, 8.91], [-7.04, 2.45, 9.1], [-6.15, 7.14, 9.9], [-9.17, 3.59, 10.06], [-8.35, 0.89, 10.77], [-6.78, 4.52, 10.88], [-7.64, 2.58, 11.07], [-7.63, 6.35, 11.19], [-0.04, 0.45, 11.45], [-0.02, 4.13, 11.57], [-5.95, 2.24, 11.79], [-9.44, 5.84, 11.86], [-8.61, 3.18, 12.58], [-6.62, 7.0, 12.78], [-5.77, 4.36, 13.49], [-9.29, 0.5, 13.53], [-10.14, 6.08, 13.8], [-10.14, 2.29, 13.88], [-7.6, 3.91, 14.19], [-7.6, 0.12, 14.27], [-8.46, 5.7, 14.55], [-6.9, 1.84, 14.58], [-6.05, 6.65, 15.3], [-9.16, 3.0, 15.49], [-8.3, 0.36, 16.21], [-6.75, 3.95, 16.24], [-7.6, 2.08, 16.52], [-7.6, 5.74, 16.59], [-10.14, 7.36, 16.91], [-10.14, 3.57, 16.98], [-5.92, 1.7, 17.26], [-9.44, 5.29, 17.29], [-8.59, 2.65, 18.01], [-6.62, 6.45, 18.21], [-5.77, 3.81, 18.92], [-9.29, 7.4, 18.96], [-10.14, 5.53, 19.24], [-10.14, 1.74, 19.31], [-7.6, 3.36, 19.62], [-7.6, 7.02, 19.7], [-8.46, 5.15, 19.98], [-6.9, 1.29, 20.01], [-6.05, 6.11, 20.72], [-9.17, 2.45, 20.91], [-8.31, 7.26, 21.68], [-6.75, 3.44, 21.67], [-7.59, 1.53, 21.92], [-7.6, 5.21, 22.07], [-10.16, 6.8, 22.37], [-10.13, 3.06, 22.4], [-5.9, 1.19, 22.56], [-9.46, 4.75, 22.72], [-8.6, 2.13, 23.39], [-6.55, 5.97, 23.63], [-5.76, 3.27, 24.32], [-9.39, 6.96, 24.74], [-10.02, 4.94, 24.82], [0.21, 1.41, 24.83], [-7.62, 2.82, 24.99], [-7.56, 6.71, 25.21], [-8.31, 4.66, 25.15], [-6.79, 0.93, 25.17], [-5.95, 5.35, 26.18], [-0.69, 4.62, 46.39], [-9.85, 6.89, 45.39], [-9.96, 3.39, 45.15], [-1.32, 1.89, 45.19], [-8.99, 1.97, 44.01], [-0.56, 4.48, 43.61], [-1.46, 2.09, 42.32], [-8.24, 0.86, 42.37], [-9.94, 7.09, 42.38], [-0.64, 4.6, 40.92], [-9.08, 2.11, 40.92], [-9.93, 7.08, 39.48], [-9.93, 3.35, 39.48], [-1.48, 2.11, 39.48], [-9.08, 2.11, 38.04], [-0.64, 4.6, 38.04], [-1.48, 2.11, 36.6], [-8.24, 0.87, 36.6], [-9.93, 7.08, 36.6], [-0.64, 4.6, 35.16], [-9.08, 2.11, 35.16], [-9.93, 7.08, 33.72], [-9.93, 3.35, 33.72], [-1.48, 2.11, 33.72], [-9.08, 2.11, 32.28], [-0.64, 4.6, 32.28], [-1.47, 2.12, 30.81], [-8.25, 0.86, 30.86], [-9.95, 7.07, 30.86], [-0.63, 4.61, 29.37], [-9.12, 2.0, 29.36], [-10.05, 7.14, 27.99], [-9.87, 3.37, 27.89], [-1.48, 2.2, 27.96], [-9.03, 2.17, 26.43], [-7.45, 7.1, 46.39], [-6.47, 1.92, 45.39], [-6.58, 5.88, 45.15], [-8.08, 4.37, 45.19], [-5.61, 4.45, 44.01], [-7.32, 6.96, 43.61], [-8.22, 4.57, 42.32], [-4.86, 3.34, 42.37], [-6.56, 2.13, 42.38], [-7.39, 7.08, 40.92], [-5.71, 4.6, 40.92], [-6.55, 2.11, 39.48], [-6.55, 5.84, 39.48], [-8.24, 4.6, 39.48], [-5.71, 4.6, 38.04], [-7.39, 7.08, 38.04], [-8.24, 4.6, 36.6], [-4.86, 3.35, 36.6], [-6.55, 2.11, 36.6], [-7.39, 7.08, 35.16], [-5.71, 4.6, 35.16], [-6.55, 2.11, 33.72], [-6.55, 5.84, 33.72], [-8.24, 4.6, 33.72], [-5.71, 4.6, 32.28], [-7.39, 7.08, 32.28], [-8.27, 4.58, 30.87], [-4.86, 3.35, 30.84], [-6.56, 2.14, 30.81], [-7.32, 7.02, 29.57], [-5.54, 4.55, 29.29], [-6.63, 1.92, 27.95], [-6.57, 5.81, 28.1], [-8.09, 4.37, 28.2], [-7.78, 6.94, 26.99], [-4.07, 2.14, 46.39], [-3.09, 4.41, 45.39], [-3.2, 0.91, 45.15], [-4.7, 6.86, 45.19], [-2.23, 6.93, 44.01], [-3.94, 2.0, 43.61], [-4.84, 7.05, 42.32], [-1.48, 5.83, 42.37], [-3.19, 4.61, 42.38], [-4.02, 2.11, 40.92], [-2.33, 7.08, 40.92], [-3.17, 4.6, 39.48], [-3.17, 0.87, 39.48], [-4.86, 7.08, 39.48], [-2.33, 7.08, 38.04], [-4.02, 2.11, 38.04], [-4.86, 7.08, 36.6], [-1.48, 5.84, 36.6], [-3.17, 4.6, 36.6], [-4.02, 2.11, 35.16], [-2.33, 7.08, 35.16], [-3.17, 4.6, 33.72], [-3.17, 0.87, 33.72], [-4.86, 7.08, 33.72], [-2.33, 7.08, 32.28], [-4.02, 2.11, 32.28], [-4.83, 7.1, 30.85], [-1.48, 5.84, 30.84], [-3.16, 4.59, 30.86], [-4.0, 2.17, 29.36], [-2.34, 7.09, 29.37], [-3.11, 4.57, 28.04], [-3.19, 0.92, 27.92], [-4.89, 7.16, 28.06], [-3.85, 2.06, 26.34]], "largest_force_eV_per_A": 0.045}, "notes_on_the_results": {"warnings": ["ZnTiO₃'s bare levels, and so the dipole, are those of its partly filled plane, and may be far from a real surface's. So may the line-up, where the crystals hardly bond.", "BaSnO₃'s bare levels, and so the dipole, are those of its partly filled plane, and may be far from a real surface's. So may the line-up, where the crystals hardly bond.", "The joined cell has rearranged, moving an atom of O in ZnTiO₃ by 1.5 Å and an atom of O in BaSnO₃ by 3.0 Å, and another search could end elsewhere.", "The crystals have begun to react or mix, and the values include that. These atoms have lost at least half of their shortest bonds to their own crystal, and are bonded to the other: 1 O of ZnTiO₃ (from Zn to Sn) and 1 O of ZnTiO₃ (from Ti to Sn)."]}, "run_times": ["structure search with the learned potential PET-MAD and D3 (245 atoms): 1,306 s on 16 vCPUs (AMD EPYC).", "r²SCAN+rVV10 potentials and edges of a bulk crystal in our DFT code, 2 runs (5 to 10 atoms): 8 to 10 s each on 16 vCPUs (AMD EPYC).", "HSE06 band edges of a bulk crystal in our DFT code, 2 runs (5 to 10 atoms): 6 to 10 s each on 16 vCPUs (AMD EPYC).", "r²SCAN+rVV10 relaxation of a slab in our DFT code, 4 runs (105 to 245 atoms): 82 to 3,102 s each on 16 vCPUs (Intel Xeon).", "r²SCAN+rVV10 single point of a slab in our DFT code, 3 runs (105 to 245 atoms): 90 to 347 s each on 16 vCPUs (Intel Xeon)."]}